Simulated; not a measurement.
{"subject": "Segregation of Mg to the Σ13 (431)[-111] symmetric tilt boundary of Cu (fcc)", "series": ["Guests at the Σ13 (431)[-111] symmetric tilt boundary of Cu (fcc), in which the guest changes", "Mg at the grain boundaries of Cu (fcc), in which the boundary changes", "Mg at the Σ13 (431)[-111] symmetric tilt boundary of fcc metals, in which the host changes"], "method": "Plane-wave PAW r²SCAN, at a cutoff of 450 eV, with no spin–orbit coupling, zero-point energy or entropy. The periodic cell has 204 sites and one guest for every 0.98 nm² of the boundary, 9.8 Å from its images. Its size is fixed, and its second boundary, whose atoms are held, is 12.2 Å away. The learned potential PET-MAD proposed forms at the boundary from 27 starts. r²SCAN relaxed 7 of those forms, mostly the likeliest to be lowest. The perfect crystal, in a cell of 108 sites, was searched likewise. The starts had the guest both on sites and in holes, and an atom that it replaces goes to the perfect crystal. A guest beside a vacancy wasn't tried, and a large one may lie lower there. Relaxations ran to 0.015 eV/Å, looser than the program's default, on 4 k-points with a Gaussian smearing of 0.25 eV. Each energy is a single point on 25 k-points, at a smearing of 0.15 eV, with a search for lower electronic states, extrapolated to no smearing. In those the program solves a few k-points and interpolates to the rest, which isn't its default, and the search's trials take a coarser mesh. The other cells' meshes are about as dense. The other methods are such single points on r²SCAN's lowest structures, scaled to their own volume of Cu: PBEsol (360 eV, lengths × 0.9964) and RPBE (360 eV, lengths × 1.0269). Neighbours are an element's atoms up to 1.25 times as far as its nearest. A segregation energy is a form's energy less that of the guest's lowest form in the perfect crystal, so a negative one means that the boundary binds it. Whether the guest would dissolve or precipitate isn't tested.", "known_errors": "In our tests on 14 cases in metals, twice the area moved the lowest segregation energy by 0.04 eV on average (6% of the mean size, and at most 0.20 eV), and the change in the work of separation by 0.05 eV on average (5% of the mean size, and at most 0.39 eV). Harder searches on other potentials found a form over 0.05 eV lower, in the bulk or at the boundary, in none of 40 random cases, and on the faces in 1 of 40.", "lab_check": "This sort missed its lab check, of segregation energies in metals. Differences between guests' enthalpies in one metal were off by 0.43 eV, or 139% of their measured size. The median of three of our higher-energy boundaries stood for a polycrystal. Ours is the lowest site's energy at 0 K, while a measurement is made hot, and averages over many sites.", "clean_boundary": {"method": "r²SCAN", "crystal": "fcc", "sigma": 13, "disorientation_deg": 27.8, "energy_J_m2": 0.94, "excess_volume_A": 0.28, "work_of_separation_J_m2": 2.81, "roomiest_hole_radius_A": 1.92, "roomiest_hole_radius_in_the_bulk_A": 1.79, "repeat_in_coincidence_cells": 1, "found_by": "A search of 692 trials on interatomic potentials, ranked by the learned PET-MAD, varied the grains' slide, the boundary's number of atoms and its repeat, at the crystal's composition. r²SCAN relaxed the lowest candidates, and this is the lowest of those that ended soundly, or the simplest that ties with it. Another form lies within 3% of its energy."}, "in_the_perfect_crystal": [{"form": "in place of Cu", "r²SCAN": {"site_without_the_guest": {"neighbours": "12 Cu at a mean 2.53 Å", "Voronoi_volume_A3": 11.4}, "guest_to_neighbours_A": {"Cu": [2.58, 2.58, 2.58, 2.58, 2.58, 2.58, 2.58, 2.58, 2.58, 2.58, 2.58, 2.58]}, "guest_Voronoi_volume_A3": 12.2, "largest_move_of_the_host_A": 0.05, "guest_Bader_charge_e": 1.59}}], "at_the_boundary": [{"form": "in place of Cu, on the plane (the roomiest site)", "such_places_per_nm2": 3.07, "r²SCAN": {"site_without_the_guest": {"neighbours": "13 Cu at a mean 2.74 Å", "Voronoi_volume_A3": 13.7}, "guest_to_neighbours_A": {"Cu": [2.59, 2.59, 2.65, 2.65, 2.69, 2.7, 2.7, 2.71, 2.72, 3.1, 3.11, 3.12, 3.12, 3.19, 3.21]}, "guest_Voronoi_volume_A3": 14.7, "largest_move_of_the_host_A": 0.19, "guest_Bader_charge_e": 1.59, "segregation_energy_eV": -0.76}}, {"form": "in place of Cu, 1.6 Å from the plane", "such_places_per_nm2": 6.14, "r²SCAN": {"site_without_the_guest": {"neighbours": "11 Cu at a mean 2.56 Å", "Voronoi_volume_A3": 12.3}, "guest_off_that_site_A": 0.36, "guest_to_neighbours_A": {"Cu": [2.51, 2.58, 2.62, 2.66, 2.71, 2.76, 2.76, 2.77, 2.81, 2.82, 2.94, 2.96, 2.96]}, "guest_Voronoi_volume_A3": 14.4, "largest_move_of_the_host_A": 0.6, "guest_Bader_charge_e": 1.59, "segregation_energy_eV": -0.54}}, {"form": "in place of Cu, on the plane", "such_places_per_nm2": 3.07, "r²SCAN": {"site_without_the_guest": {"neighbours": "13 Cu at a mean 2.66 Å", "Voronoi_volume_A3": 12.8}, "guest_to_neighbours_A": {"Cu": [2.5, 2.58, 2.66, 2.66, 2.71, 2.71, 2.72, 2.72, 2.74, 2.83, 2.84, 2.85, 2.85]}, "guest_Voronoi_volume_A3": 13.9, "largest_move_of_the_host_A": 0.19, "guest_Bader_charge_e": 1.59, "segregation_energy_eV": -0.52}}, {"form": "on a site of Cu, whose atom it has pushed into a hole, on the plane", "such_places_per_nm2": 3.07, "r²SCAN": {"site_without_the_guest": {"neighbours": "13 Cu at a mean 2.66 Å", "Voronoi_volume_A3": 12.8}, "guest_to_neighbours_A": {"Cu": [2.49, 2.59, 2.67, 2.68, 2.69, 2.69, 2.76, 2.76, 2.77, 2.77, 2.85, 2.86, 2.94, 2.95]}, "guest_Voronoi_volume_A3": 13.9, "largest_move_of_the_host_but_for_the_pushed_atom_A": 1.14, "guest_Bader_charge_e": 1.6, "segregation_energy_eV": -0.45}}, {"form": "on a site of Cu, whose atom it has pushed into a hole, 1.6 Å from the plane", "such_places_per_nm2": 6.14, "r²SCAN": {"site_without_the_guest": {"neighbours": "11 Cu at a mean 2.56 Å", "Voronoi_volume_A3": 12.3}, "guest_to_neighbours_A": {"Cu": [2.54, 2.56, 2.57, 2.63, 2.65, 2.66, 2.67, 2.7, 2.87, 2.91, 2.94, 3.02, 3.04]}, "guest_Voronoi_volume_A3": 14.2, "largest_move_of_the_host_but_for_the_pushed_atom_A": 1.1, "guest_Bader_charge_e": 1.59, "segregation_energy_eV": -0.38}}, {"form": "in place of Cu, 3.1 Å from the plane", "such_places_per_nm2": 6.14, "r²SCAN": {"site_without_the_guest": {"neighbours": "11 Cu at a mean 2.53 Å", "Voronoi_volume_A3": 11.9}, "guest_off_that_site_A": 0.33, "guest_to_neighbours_A": {"Cu": [2.52, 2.55, 2.55, 2.56, 2.65, 2.65, 2.67, 2.68, 2.76, 2.84, 2.87, 3.04, 3.04]}, "guest_Voronoi_volume_A3": 13.7, "largest_move_of_the_host_A": 0.36, "guest_Bader_charge_e": 1.59, "segregation_energy_eV": -0.28}}, {"form": "in place of Cu, 3.5 Å from the plane (the tightest site)", "such_places_per_nm2": 6.14, "r²SCAN": {"site_without_the_guest": {"neighbours": "12 Cu at a mean 2.52 Å", "Voronoi_volume_A3": 11.3}, "guest_to_neighbours_A": {"Cu": [2.49, 2.55, 2.55, 2.56, 2.56, 2.56, 2.57, 2.58, 2.59, 2.62, 2.65, 2.68]}, "guest_Voronoi_volume_A3": 12.1, "largest_move_of_the_host_A": 0.1, "guest_Bader_charge_e": 1.58, "segregation_energy_eV": 0.05}}], "lowest_form": {"segregation_energy_eV": {"r²SCAN": -0.76, "PBEsol": -0.79, "RPBE": -0.64}, "agreement": "The methods agree on the sign. In r²SCAN, PBEsol and RPBE the boundary binds the guest. They span 0.15 eV, or 19% of the largest."}, "cohesion": {"method": "The cell is parted at the weakest cut that was found for the clean boundary (others may be as weak) by 13 Å of vacuum, with a dipole correction, and relaxed. The change in the work of separation is the guest's energy on the faces less that in its lowest form at the boundary (Rice and Wang's measure), so a positive one strengthens it and a negative one embrittles it. This is ideal brittle parting, with no plasticity, and it matters only as far as the guest gathers there. r²SCAN relaxed 4 of the potential's forms on the faces.", "lab_check": "This sort passed its lab check, of the sign of a guest's effect on cohesion in metals. Most of those measurements are loose, and the size of the change is unchecked.", "with_the_guest_in_its_lowest_form_on_or_just_under_either_face": {"form": "added, 0.7 Å beyond the outermost plane of a face", "r²SCAN": {"guest_to_neighbours_A": {"Cu": [2.58, 2.63, 2.68, 2.69, 2.7, 2.72]}, "largest_move_of_the_host_A": 0.09, "guest_Bader_charge_e": 1.36, "change_in_work_function_eV": -0.34, "segregation_energy_eV": -0.9}, "change_in_work_of_separation_eV_per_guest": {"r²SCAN": -0.14, "PBEsol": -0.17, "RPBE": 0.12}, "at_this_coverage": {"r²SCAN": {"J_m2": -0.02, "percent_of_the_clean_work": -0.8}}, "agreement": "The methods disagree on the sign. In r²SCAN and PBEsol it lowers the work of separation of the boundary. In RPBE it raises the work of separation of the boundary. They span 0.29 eV, or 171% of the largest."}, "with_the_guest_left_where_that_cut_finds_it": {"form": "in place of Cu, 0.2 Å beneath the outermost plane of a face", "r²SCAN": {"site_without_the_guest": {"neighbours": "9 Cu at a mean 2.51 Å"}, "guest_off_that_site_A": 0.78, "guest_to_neighbours_A": {"Cu": [2.61, 2.61, 2.64, 2.67, 2.67, 2.71, 3.13, 3.15, 3.19, 3.21]}, "largest_move_of_the_host_A": 0.06, "guest_Bader_charge_e": 1.48, "change_in_work_function_eV": -0.11, "segregation_energy_eV": -0.73}, "change_in_work_of_separation_eV_per_guest": {"r²SCAN": 0.04, "PBEsol": 0.02, "RPBE": 0.18}, "at_this_coverage": {"r²SCAN": {"J_m2": 0.01, "percent_of_the_clean_work": 0.2}}, "agreement": "In RPBE it raises the work of this parting, which isn't the easiest. In r²SCAN and PBEsol the value is within 0.05 eV of zero. They span 0.16 eV, or 89% of the largest."}}, "structure": {"about": "The lowest form at the boundary, relaxed in r²SCAN, in Å, from the guest outwards. The boundary is normal to z.", "cell": [[8.258, 5.263, 0.0], [-2.064, 10.526, 0.0], [0.0, 0.0, 24.396]], "atoms": "Mg 0.00 0.00 0.00; Cu -0.24 -2.58 0.01; Cu -2.37 -1.06 0.01; Cu -0.25 2.25 -1.36; Cu -0.25 2.25 1.37; Cu -2.29 1.42 0.00; Cu 1.94 0.88 -1.66; Cu 1.94 0.88 1.67; Cu 1.87 -1.57 -1.17; Cu 1.87 -1.58 1.18; Cu -0.24 -1.96 -2.39; Cu -0.24 -1.97 2.40; Cu -0.16 0.46 -3.08; Cu -0.17 0.46 3.09; Cu -2.26 -0.50 -2.20; Cu -2.26 -0.51 2.22; Cu 1.81 2.72 0.01; Cu -2.28 1.87 -2.75; Cu -2.29 1.86 2.76; Cu -2.31 -3.07 -1.33; Cu -2.31 -3.09 1.34; Cu 1.85 -0.94 -3.51; Cu 1.85 -0.94 3.53; Cu 3.99 -1.05 0.01; Cu 3.94 1.38 0.00; Cu -0.17 4.24 0.01; Cu 1.88 -3.88 0.00; Cu 1.79 3.30 2.43; Cu 1.80 3.31 -2.42; Cu -2.31 3.73 -1.16; Cu -2.32 3.72 1.18; Cu 3.95 -0.49 -2.21; Cu 3.94 -0.50 2.23; Cu -4.28 0.85 -1.57; Cu -4.29 0.84 1.57; Cu -0.16 -4.40 -1.63; Cu -0.16 -4.41 1.63; Cu 1.86 -3.39 -2.76; Cu 1.85 -3.40 2.78; Cu -0.22 2.88 -3.83; Cu -0.23 2.87 3.84; Cu 1.87 1.48 -4.17; Cu 1.86 1.48 4.18; Cu -2.27 -2.39 -3.81; Cu -2.27 -2.39 3.82; Cu -0.20 -1.36 -4.87; Cu -0.21 -1.36 4.88; Cu -2.24 0.07 -4.56; Cu -2.25 0.07 4.58; Cu 3.91 -3.09 -1.32; Cu 3.90 -3.10 1.32; Cu -4.35 2.78 0.01; Cu 3.94 1.88 -2.78; Cu 3.93 1.87 2.80; Cu -0.20 4.78 -2.21; Cu -0.21 4.77 2.24; Cu 3.83 3.68 1.19; Cu 3.84 3.69 -1.17; Cu -2.00 -5.22 -0.02; Cu -0.19 -3.79 -4.15; Cu -0.20 -3.79 4.16; Cu -4.34 -0.94 -3.51; Cu 2.10 5.26 -0.02; Cu -4.34 -0.95 3.53; Cu -0.19 1.07 -5.58; Cu -0.19 1.07 5.59; Cu 3.91 -2.39 -3.80; Cu 3.91 -2.40 3.82; Cu -2.28 4.32 -3.52; Cu -2.28 4.31 3.53; Cu 3.95 0.07 -4.57; Cu 3.94 0.07 4.58; Cu -2.22 -4.81 -3.08; Cu -2.23 -4.82 3.09; Cu -4.33 1.47 -4.14; Cu -4.33 1.47 4.15; Cu 1.86 -2.78 -5.21; Cu 1.85 -2.78 5.23; Cu -2.27 2.48 -5.21; Cu -2.28 2.48 5.23; Cu 1.87 -0.33 -5.94; Cu 1.87 -0.34 5.95; Cu 1.86 3.91 -4.87; Cu 1.86 3.90 4.89; Cu 1.90 5.71 3.08; Cu 1.91 5.72 -3.07; Cu -2.26 -1.77 -6.26; Cu -2.26 -1.78 6.28; Cu 3.93 2.49 -5.22; Cu 3.92 2.49 5.23; Cu -0.18 5.34 -4.57; Cu -0.19 5.33 4.58; Cu -0.20 3.49 -6.27; Cu -0.20 3.49 6.28; Cu 1.86 2.09 -6.64; Cu 1.86 2.08 6.65; Cu -2.25 -4.19 -5.57; Cu -2.25 -4.20 5.58; Cu -4.32 -0.33 -5.94; Cu -0.20 -3.18 -6.63; Cu -4.32 -0.34 5.95; Cu -0.21 -3.18 6.64; Cu -2.25 0.67 -6.99; Cu -0.18 -0.75 -7.33; Cu -2.25 0.67 7.00; Cu -0.18 -0.75 7.35; Cu 3.93 -1.77 -6.26; Cu 3.93 -1.78 6.28; Cu -2.31 -7.23 -2.40; Cu -2.32 -7.24 2.41; Cu 3.94 0.67 -6.99; Cu 3.94 0.67 7.00; Cu 1.86 -2.18 -7.63; Cu 1.86 -2.18 7.64; Cu -0.19 -5.60 -5.94; Cu -0.20 -5.60 5.95; Cu -4.33 2.08 -6.63; Cu -4.34 2.08 6.64; Cu -0.19 1.68 -8.06; Cu -0.20 1.67 8.08; Cu -2.27 -6.63 -4.87; Cu -2.27 3.08 -7.63; Cu -2.28 -6.63 4.88; Cu -2.28 3.08 7.65; Cu 1.88 -4.59 -6.99; Cu 1.88 -4.60 7.00; Cu 1.89 0.29 -8.39; Cu 1.89 0.28 8.41; Cu 1.88 6.34 -5.57; Cu 1.88 6.33 5.58; Cu 1.88 4.52 -7.33; Cu 1.88 4.52 7.35; Cu -2.24 -1.17 -8.68; Cu -2.24 -1.17 8.69; Cu -2.26 -3.58 -8.06; Cu -2.26 -3.59 8.07; Cu 3.92 3.09 -7.63; Cu 3.92 3.08 7.65; Cu -4.30 0.29 -8.39; Cu -4.31 0.28 8.41; Cu -0.23 -2.56 -9.12; Cu -0.23 -2.56 9.14; Cu -0.18 4.10 -8.68; Cu 3.95 -1.17 -8.68; Cu -0.18 4.10 8.69; Cu 3.95 -1.17 8.69; Cu 1.84 2.71 -9.13; Cu 1.83 2.71 9.14; Cu -2.25 -6.01 -7.33; Cu -2.25 -6.01 7.34; Cu -0.18 -4.98 -8.39; Cu -0.18 -4.98 8.40; Cu -2.25 1.29 -9.44; Cu -2.25 1.28 9.46; Cu -0.15 -0.15 -9.80; Cu -0.15 -0.16 9.82; Cu 1.87 -1.61 -9.98; Cu 1.87 -1.62 9.99; Cu 3.95 1.29 -9.44; Cu 3.94 1.28 9.45; Cu 1.88 -3.98 -9.44; Cu 1.88 -3.98 9.45; Cu -4.36 2.71 -9.12; Cu -4.36 2.70 9.14; Cu 1.87 6.94 -8.06; Cu 1.87 6.94 8.07; Cu -0.24 2.30 -10.60; Cu -0.24 2.30 10.61; Cu -2.26 3.65 -9.98; Cu -2.26 3.65 9.99; Cu -4.32 -1.61 -9.98; Cu -4.32 -1.62 9.99; Cu 1.89 0.98 -10.87; Cu 1.89 0.98 10.88; Cu 1.92 5.11 -9.80; Cu 1.92 5.11 9.82; Cu -2.31 -2.97 -10.60; Cu -2.31 -2.97 10.61; Cu -2.25 -0.55 -11.02; Cu -2.25 -0.55 11.04; Cu -2.21 -5.41 -9.80; Cu -2.21 -5.42 9.82; Cu 3.89 -2.97 -10.60; Cu 3.89 -2.97 10.61; Cu -0.17 -4.28 -10.87; Cu -0.17 -4.28 10.88; Cu 3.95 -0.55 -11.02; Cu -4.30 0.98 -10.87; Cu 3.95 -0.55 11.04; Cu -4.30 0.98 10.88; Cu -0.18 4.71 -11.02; Cu -0.18 4.71 11.04; Cu -0.21 0.41 -12.19; Cu 1.79 -1.05 -12.19; Cu -0.46 -2.12 -12.19; Cu -2.29 1.79 -12.19; Cu 1.60 3.15 -12.19; Cu 1.84 -3.48 -12.19; Cu 3.90 1.79 -12.19; Cu -4.41 -1.05 -12.19; Cu -2.34 4.22 -12.19; Cu -2.27 -4.86 -12.19; Cu 1.86 5.67 -12.19; Cu -2.53 -7.38 -12.19"}, "run_times": ["relaxations with the learned potential PET-MAD, which propose the guest's sites, 3 runs (108 to 204 atoms): 161 to 423 s each on 16 vCPUs (AMD EPYC).", "r²SCAN relaxation, 4 runs (108 to 109 atoms): 95 to 590 s each on 8 vCPUs (AMD EPYC).", "r²SCAN single point, with a search for lower electronic states, in the DFT code (108 atoms): 354 s on 16 vCPUs (AMD EPYC).", "r²SCAN single point, with a search for lower electronic states, in the DFT code, 2 runs (108 to 204 atoms): 30 to 66 s each on one H200.", "PBEsol stresses of the perfect crystal, for its lattice, in the DFT code (1 atoms): 4 s on 16 vCPUs (AMD EPYC).", "PBEsol single point, with a search for lower electronic states, in the DFT code, 2 runs (108 atoms): 319 to 541 s each on 8 vCPUs (AMD EPYC).", "RPBE stresses of the perfect crystal, for its lattice, in the DFT code (1 atoms): 5 s on 16 vCPUs (AMD EPYC).", "RPBE single point, with a search for lower electronic states, in the DFT code, 2 runs (108 atoms): 466 to 658 s each on 8 vCPUs (AMD EPYC).", "r²SCAN relaxation, 13 runs (204 to 205 atoms): 140 to 755 s each on 16 vCPUs (AMD EPYC, AMD EPYC 9755, Intel Xeon).", "r²SCAN single point, with a search for lower electronic states, in the DFT code, 8 runs (204 to 205 atoms): 604 to 1,126 s each on 32 vCPUs (AMD EPYC, AMD EPYC 9755, Intel Xeon).", "PBEsol single point, with a search for lower electronic states, in the DFT code, 3 runs (204 to 205 atoms): 30 to 42 s each on one H100.", "PBEsol single point, with a search for lower electronic states, in the DFT code, 2 runs (204 atoms): 27 to 35 s each on one H200.", "RPBE single point, with a search for lower electronic states, in the DFT code, 3 runs (204 to 205 atoms): 31 to 45 s each on one H100.", "RPBE single point, with a search for lower electronic states, in the DFT code, 2 runs (204 atoms): 30 to 37 s each on one H200.", "r²SCAN relaxation, 5 runs (204 to 205 atoms): 13 to 18 s each on one H100.", "r²SCAN single point, with a search for lower electronic states, in the DFT code, 3 runs (204 to 205 atoms): 71 to 80 s each on one H100."]}